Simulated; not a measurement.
{"series": "Selective deposition: Ru(dmbd)(CO)₃ [tricarbonyl(2,3-dimethylbutadiene)ruthenium] on a layer of SiMe₂(NMe₂)₂ [bis(dimethylamino)dimethylsilane] on each surface", "what_changes": "the surface", "about": "These values are gathered from the members' own records, and the series may have further members that aren't given here. A pair of members is compared in the methods that have both. The methods disagree on it if two put it in opposite orders, each by more than any stated margin, and it's otherwise too close to tell if one is within that margin. Signs are counted likewise. A percentage is null where the mean size is within the margin. Agreement between methods doesn't show that they're right.", "quantities": [{"quantity": "the whole precursor's adsorption energy on the full layer, in eV", "methods_and_checks": ["Plane-wave PAW DFT on slabs in the DFT code. Learned potentials proposed the structures, r²SCAN+rVV10 converged them, and any other method is a single point on those. Energies have no zero-point terms. Each member has the fastest of its searched reactions, by transition-state theory at 250 °C and 10 Pa, so the sort can change along the series. A product can fall back until its by-product leaves, or until a further step uses it up, which is assumed to take a second. An H atom that splits off an arriving molecule on a metal is assumed not to return. The layer is one packing in a small periodic cell, on an ideal slab, and a missing molecule repeats in every cell. A real layer has a range of gaps, and boundaries and dirt, and can spread aside to make room. A co-reactant can also change it, as by hydrolysing a silane's remaining ligands. So these numbers don't say whether a real film grows. No barrier in a layer has been checked against a measurement. Forty cases on layers were searched again, from another seed and with twice the effort. In r²SCAN+rVV10, 76 bound states moved by 0.06 eV on average (5% of the binding), and three were lower by 0.2 to 0.9 eV. 126 reactions' tops moved by 0.15 eV (13% of their mean distance from the gas's level): 12 were lower by 0.2 to 1.3 eV, and 14 higher by 0.2 to 1.0. So the fastest rate at 250 °C moved over a hundredfold on 17 of 75 faces. Both searches share their potentials and their rules for sites, and can miss the same path. These are calculated steps on ideal slabs, and no forecast of whether or where a film grows, even where the methods agree. A rule that we built on such steps called 22 of 50 published cases of selective deposition rightly (44%), where always saying “no selectivity” gets 25."], "members": [{"member": "amorphous SiO₂ with 4.1 OH per nm²", "r²SCAN+rVV10": -0.74, "rev-vdW-DF2": -0.68, "optB88-vdW": -1.02, "HSE06-D3(BJ)": -0.77, "ωB97M-V": -0.81}, {"member": "bare Ru(0001)", "r²SCAN+rVV10": -0.55, "rev-vdW-DF2": -0.44, "optB88-vdW": -0.69}, {"member": "methylated amorphous SiO₂ (a model of SiOCH), with 2.8 Si–CH₃ and 1.4 OH per nm²", "r²SCAN+rVV10": -0.61, "rev-vdW-DF2": -0.54, "optB88-vdW": -0.83, "HSE06-D3(BJ)": -0.67, "ωB97M-V": -0.68}]}, {"quantity": "the energy of the fastest reaction's top on the full layer, from the reactants, in eV"}, {"quantity": "the whole precursor's adsorption energy on the layer with one molecule missing, in eV", "methods_and_checks": ["Plane-wave PAW DFT on slabs in the DFT code. Learned potentials proposed the structures, r²SCAN+rVV10 converged them, and any other method is a single point on those. Energies have no zero-point terms. Each member has the fastest of its searched reactions, by transition-state theory at 250 °C and 10 Pa, so the sort can change along the series. A product can fall back until its by-product leaves, or until a further step uses it up, which is assumed to take a second. An H atom that splits off an arriving molecule on a metal is assumed not to return. The layer is one packing in a small periodic cell, on an ideal slab, and a missing molecule repeats in every cell. A real layer has a range of gaps, and boundaries and dirt, and can spread aside to make room. A co-reactant can also change it, as by hydrolysing a silane's remaining ligands. So these numbers don't say whether a real film grows. No barrier in a layer has been checked against a measurement. Forty cases on layers were searched again, from another seed and with twice the effort. In r²SCAN+rVV10, 76 bound states moved by 0.06 eV on average (5% of the binding), and three were lower by 0.2 to 0.9 eV. 126 reactions' tops moved by 0.15 eV (13% of their mean distance from the gas's level): 12 were lower by 0.2 to 1.3 eV, and 14 higher by 0.2 to 1.0. So the fastest rate at 250 °C moved over a hundredfold on 17 of 75 faces. Both searches share their potentials and their rules for sites, and can miss the same path. These are calculated steps on ideal slabs, and no forecast of whether or where a film grows, even where the methods agree. A rule that we built on such steps called 22 of 50 published cases of selective deposition rightly (44%), where always saying “no selectivity” gets 25."], "members": [{"member": "amorphous SiO₂ with 4.1 OH per nm²", "r²SCAN+rVV10": -0.64, "rev-vdW-DF2": -0.55, "optB88-vdW": -0.91, "HSE06-D3(BJ)": -0.71, "ωB97M-V": -0.76}, {"member": "bare Ru(0001)", "r²SCAN+rVV10": -3.82, "rev-vdW-DF2": -3.16, "optB88-vdW": -3.07}]}, {"quantity": "the energy of the fastest reaction's top on the layer with one molecule missing, from the reactants, in eV"}]}